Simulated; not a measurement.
{"material": "I-42d SiO₂(100) on Fm-3m SnF₃(110)", "family": "junctions of semiconductors and insulators", "design": {"substrate": "SnF3", "film": "SiO2 I-42d", "fit": 1}, "method": "One abrupt interface between two stoichiometric slabs in vacuum, at 0 K, with the film strained to the substrate. Indices are on the axes of each space group's standard setting. Each crystal was relaxed beforehand in r²SCAN+rVV10 in VASP. The learned potential PET-MAD ranked its faces and endings, and with D3 chose the arrangement, and but for magnetic metals and some other magnets set the film's thinning and inner displacements and each slab's far face, which DFT holds as they are. r²SCAN+rVV10 in our DFT code (PAW, 480 eV, dipole correction) relaxed up to 6 Å on each side of the interface, and the same atoms of each slab alone, for up to three pairs of endings. The values are those of the pair with the highest work of separation less the cost of its two cuts, which is the potential's less what the bare slabs gain in DFT. That pair's bare film is then compared, by its shape, with a table, made once beforehand, of the substrates that this library's calculations relaxed for the same cut of its face. Here the most like of them lies clearly above the lowest in a cell that tiles this one, of those with no more paired anions. So the film is also started from that lowest slab, strained to fit, and relaxed and run in the same way as the search's. It ends 0.98 J/m² lower, so the work of separation, the film's bare levels and the dipole are that film's. The field that carries the film's band edges to the interface in the joined cell is still fitted with the search's own film. Band edges are those of the unstrained bulk crystals in HSE06, plus any spin–orbit shift, lined up by the atoms' potentials in each slab's middle, and followed to the interface along any field there. The spin–orbit shifts of SnF₃ are from r²SCAN in VASP.", "check_against_measurements": {"summary": "The valence offsets were compared with published measurements on 103 pairs, whatever face was measured, and the conduction offsets on 40, many of them derived from measured gaps. They were 0.91 and 0.93 eV off (root mean square). Half of the valence offsets were within 0.38 eV, but 19 missed by over 1 eV, and the worst by 3.9 eV. Sorted afterwards, those with a face that is said to be made neutral by a partly filled plane, or with a warning of a field, did no better than predicting no change, and those with a gap of over 6 eV were about 1.2 eV off. The work and the dipole are unchecked. About a fifth of the library was added after this comparison: most of its magnets, ordered alloys and semimetals, every crystal of over 24 atoms, and those with Pr, Nd or a noble gas.", "properties": {"valence offset": {"bar": "missed, with a mean error in a change of 0.92 eV, against a bar of 0.35 and 1.76 for predicting no change", "least_change_taken_as_resolved": "0.95 eV"}, "conduction offset": {"bar": "missed, with a mean error in a change of 0.70 eV, against a bar of 0.35 and 1.42 for predicting no change", "least_change_taken_as_resolved": "0.95 eV"}}}, "known_limit": "Our DFT code often warns that a k-mesh, which is shifted off Γ, lacks the crystal's symmetry. For 107 bulk crystals with that warning, the HSE06 gaps were within 0.1 eV of VASP's. Its effect on the slabs is untested.", "warnings": ["Nothing tests how far the two crystals would react in time, or whether this interface could be grown. Other faces, endings or oxygen contents can give very different values."], "caution": "Some of these results are doubtful; see the notes after them.", "substrate": {"formula": "SnF3", "space_group": "Fm-3m", "lattice_lengths_A": [8.683, 8.683, 8.683], "face": "(110)", "cells_in_the_ending": 1, "outer_planes_before_relaxing": "F₂, Sn₂F₂ at 1.7 Å (the cut goes through a plane of F₄, and leaves it partly filled, with F₂)", "on_the_relaxed_bare_face": "each element's outermost atom lies at a depth of 0.0 Å for F and 1.5 Å for Sn", "hse06_gap_eV": 3.97, "r2scan_rvv10_gap_without_spin_orbit_coupling_eV": 3.2, "spin_orbit_coupling_included": true, "bare_ionisation_energy_eV": 7.81, "bare_electron_affinity_eV": 3.85}, "film": {"formula": "SiO2", "space_group": "I-42d", "lattice_lengths_A": [4.886, 4.886, 7.298], "face": "(100)", "cells_in_the_ending": 1, "outer_planes_before_relaxing": "O, O at 0.7 Å, Si₂ at 1.2 Å, O at 1.7 Å (the cut goes through a plane of O₂, and leaves it partly filled, with O)", "on_the_relaxed_bare_face": "each element's outermost atom lies at a depth of 0.0 Å for O and 1.2 Å for Si", "note": "The lattice lengths are the unstrained crystal's, and the bare levels the strained film's.", "hse06_gap_eV": 7.83, "r2scan_rvv10_gap_without_spin_orbit_coupling_eV": 6.53, "spin_orbit_coupling_included": false, "bare_ionisation_energy_eV": 9.75, "bare_electron_affinity_eV": 1.92}, "fit": "3 cells of SiO₂(100) on 2 of SnF₃(110), with [011] along [001], in 106.6 Å² and 240 atoms; the film is strained by +2.6% and −2.9% in the plane and +0.8% along its normal", "values": {"valence_offset_eV": -2.09, "conduction_offset_eV": 1.77, "work_of_separation_J_per_m2": 1.19, "shortest_distance_across_A": 1.58, "interface_dipole_eV": -0.16, "alignment": "straddling (type I), with the lower conduction edge in SnF₃ and the higher valence edge in SnF₃"}, "standard_errors": {}, "definitions": {"valence_offset_eV": "The film's valence edge less the substrate's.", "conduction_offset_eV": "The film's conduction edge less the substrate's.", "work_of_separation_J_per_m2": "The energy to part the interface into two relaxed slabs, with the film still strained.", "shortest_distance_across_A": "The shortest distance between an atom of the substrate and one of the film.", "interface_dipole_eV": "How far joining raises the film's levels against the substrate's, from where a common vacuum level puts them."}, "search": ["the learned potential PET-MAD, with D3's dispersion, relaxed 32 placings, and has a work of separation of 2.14 J/m² for this one, against its own bare slabs", "SnF₃ ends, before relaxing and in one cell of its face, in F₂, Sn₂F₂ at 1.7 Å (the cut goes through a plane of F₄, and leaves it partly filled, with F₂)", "SiO₂ ends, before relaxing and in one cell of its face, in O, O at 0.7 Å, Si₂ at 1.2 Å, O at 1.7 Å (the cut goes through a plane of O₂, and leaves it partly filled, with O)"], "other_endings": [], "bonding": "shortest distance across 1.58 Å (Si–F, the film's atom first); contacts within 1.17 times their covalent radii and 0.7 Å of both atoms' shortest: Si–F 2.8 per nm² at 1.58–1.59 Å, O–Sn 2.8 per nm² at 1.98–2.03 Å", "structure": {"cell_A": [[0.0, 8.683, 0.0], [-12.279, 0.0, 0.0], [0.0, 0.0, 50.4]], "symbols": "F F Sn Sn F F F F F F Sn Sn F F F F F F Sn Sn F F F F F F Sn Sn F F F F F F Sn Sn F F F F F F Sn Sn F F F F F F Sn Sn F F F F F F Sn Sn F F F F F F Sn Sn F F F F F F Sn Sn F F F F F F Sn Sn F F F F F F Sn Sn F F F F O O Si Si O O O O Si Si O O O O Si Si O O O O Si Si O O O O Si Si O O O O Si Si O O O O Si Si O O O O Si Si O O O O Si Si O O O O Si Si O O O O Si Si O O O O Si Si O O O O Si Si O O O O Si Si O O O O Si Si O O O O Si Si O O O O Si Si O O O O Si Si O O O O Si Si O O O O Si Si O O O O Si Si O O O O Si Si O O O O Si Si O O O O Si Si O O", "substrate_atoms": 96, "positions_from_the_learned_potential_A": [[-4.55, 0.11, 6.64], [-1.6, 0.1, 6.62], [-3.07, 4.09, 7.54], [-3.07, 8.51, 7.8], [-3.05, 1.73, 8.43], [-3.07, 6.51, 7.66], [-1.42, 4.35, 8.72], [-4.32, 4.38, 9.14], [-1.59, 8.11, 9.28], [-4.53, 8.11, 9.29], [-6.14, 8.39, 10.52], [-12.25, 4.06, 10.49], [-0.0, 6.45, 10.75], [-12.27, 1.58, 10.0], [-4.74, 0.0, 11.91], [-1.4, 0.0, 11.91], [-4.47, 4.34, 12.17], [-1.67, 4.34, 12.17], [-3.07, 4.34, 13.57], [-3.07, 0.0, 13.57], [-3.07, 2.36, 13.57], [-3.07, 6.32, 13.57], [-1.67, 4.34, 14.98], [-4.47, 4.34, 14.98], [-1.4, 0.0, 15.24], [-4.74, 0.0, 15.24], [-6.14, 0.0, 16.64], [-6.14, 4.34, 16.64], [-6.14, 6.7, 16.64], [-6.14, 1.98, 16.64], [-4.74, 0.0, 18.05], [-1.4, 0.0, 18.05], [-4.47, 4.34, 18.31], [-1.67, 4.34, 18.31], [-3.1, 4.19, 19.73], [-3.08, 8.58, 19.76], [-3.16, 2.22, 19.48], [-3.27, 6.15, 19.89], [-1.89, 4.06, 21.2], [-4.74, 3.95, 21.02], [-0.94, 8.22, 20.93], [-4.69, 0.31, 21.37], [-6.34, 0.32, 22.58], [-6.36, 4.13, 22.31], [-5.75, 5.95, 22.54], [-6.78, 2.31, 21.58], [-4.71, 7.56, 24.39], [-0.85, 4.55, 24.16], [-10.69, 0.11, 6.64], [-7.74, 0.1, 6.62], [-9.21, 4.09, 7.54], [-9.21, 8.51, 7.8], [-9.19, 1.73, 8.43], [-9.21, 6.51, 7.66], [-7.56, 4.35, 8.72], [-10.46, 4.38, 9.14], [-7.73, 8.11, 9.28], [-10.67, 8.11, 9.29], [-12.28, 8.39, 10.52], [-6.11, 4.06, 10.49], [-6.14, 6.45, 10.75], [-6.13, 1.58, 10.0], [-10.88, 0.0, 11.91], [-7.54, 0.0, 11.91], [-10.61, 4.34, 12.17], [-7.81, 4.34, 12.17], [-9.21, 4.34, 13.57], [-9.21, 0.0, 13.57], [-9.21, 2.36, 13.57], [-9.21, 6.32, 13.57], [-7.81, 4.34, 14.98], [-10.61, 4.34, 14.98], [-7.54, 0.0, 15.24], [-10.88, 0.0, 15.24], [0.0, 0.0, 16.64], [0.0, 4.34, 16.64], [0.0, 6.7, 16.64], [0.0, 1.98, 16.64], [-10.88, 0.0, 18.05], [-7.54, 0.0, 18.05], [-10.61, 4.34, 18.31], [-7.81, 4.34, 18.31], [-9.18, 4.71, 19.65], [-9.16, 0.21, 19.74], [-9.26, 2.88, 20.26], [-9.13, 6.65, 19.2], [-7.43, 4.96, 20.74], [-10.27, 5.3, 21.17], [-7.43, 8.26, 20.95], [-10.32, 8.11, 21.62], [-12.07, 8.46, 22.5], [-10.55, 4.78, 23.35], [-12.02, 6.52, 22.88], [-11.71, 1.64, 22.16], [-8.84, 1.52, 24.16], [-8.15, 4.22, 23.12], [-4.9, 6.71, 43.78], [-1.09, 6.58, 43.24], [-0.65, 4.98, 42.82], [-1.66, 7.72, 42.34], [-3.13, 8.23, 42.34], [-0.69, 8.52, 41.39], [-1.4, 4.95, 41.34], [-1.17, 2.36, 40.69], [-0.61, 0.94, 40.16], [-1.61, 3.84, 40.19], [-11.35, 0.97, 39.72], [-4.78, 7.08, 38.9], [-1.52, 0.44, 38.94], [-1.11, 6.67, 38.2], [-4.68, 8.13, 37.68], [-1.62, 8.11, 37.68], [-3.15, 8.12, 37.16], [-0.67, 8.54, 36.45], [-1.53, 4.8, 36.45], [-1.11, 2.33, 35.74], [-0.59, 0.89, 35.22], [-1.62, 3.77, 35.22], [-11.34, 0.89, 34.7], [-4.77, 7.09, 33.99], [-1.53, 0.46, 33.99], [-1.11, 6.67, 33.28], [-4.68, 8.13, 32.76], [-1.62, 8.11, 32.76], [-3.15, 8.12, 32.24], [-0.67, 8.54, 31.53], [-1.53, 4.8, 31.53], [-1.11, 2.33, 30.82], [-0.59, 0.89, 30.3], [-1.62, 3.77, 30.3], [-11.34, 0.89, 29.78], [-4.71, 7.16, 29.14], [-1.51, 0.42, 29.05], [-1.17, 6.64, 28.18], [-4.68, 8.13, 27.86], [-1.63, 8.13, 27.78], [-3.17, 8.17, 27.29], [-0.7, 8.63, 26.56], [-1.53, 4.55, 26.63], [-0.78, 2.31, 25.44], [-0.44, 0.75, 25.2], [-1.58, 3.69, 25.27], [-11.13, 0.56, 24.79], [-1.15, 0.11, 23.9], [-8.99, 0.92, 43.78], [-5.19, 0.79, 43.24], [-4.75, 7.88, 42.82], [-5.76, 1.93, 42.34], [-7.23, 2.44, 42.34], [-4.78, 2.73, 41.39], [-5.5, 7.84, 41.34], [-5.26, 5.25, 40.69], [-4.7, 3.84, 40.16], [-5.7, 6.73, 40.19], [-3.16, 3.86, 39.72], [-8.88, 1.29, 38.9], [-5.62, 3.34, 38.94], [-5.2, 0.88, 38.2], [-8.77, 2.34, 37.68], [-5.71, 2.32, 37.68], [-7.24, 2.33, 37.16], [-4.77, 2.75, 36.45], [-5.63, 7.7, 36.45], [-5.2, 5.22, 35.74], [-4.68, 3.78, 35.22], [-5.71, 6.66, 35.22], [-3.15, 3.78, 34.7], [-8.86, 1.3, 33.99], [-5.63, 3.36, 33.99], [-5.2, 0.88, 33.28], [-8.77, 2.34, 32.76], [-5.71, 2.32, 32.76], [-7.24, 2.33, 32.24], [-4.77, 2.75, 31.53], [-5.63, 7.7, 31.53], [-5.2, 5.22, 30.82], [-4.68, 3.78, 30.3], [-5.71, 6.66, 30.3], [-3.15, 3.78, 29.78], [-8.88, 1.32, 29.06], [-5.58, 3.37, 29.02], [-5.24, 0.91, 28.24], [-8.81, 2.36, 27.83], [-5.74, 2.37, 27.76], [-7.29, 2.38, 27.31], [-4.91, 2.81, 26.45], [-5.65, 7.49, 26.75], [-4.89, 5.25, 25.53], [-4.64, 3.7, 25.13], [-5.6, 6.67, 25.37], [-3.08, 3.47, 24.77], [-5.53, 3.25, 23.87], [-0.81, 3.82, 43.78], [-9.28, 3.69, 43.24], [-8.84, 2.09, 42.82], [-9.85, 4.83, 42.34], [-11.32, 5.33, 42.34], [-8.88, 5.63, 41.39], [-9.59, 2.06, 41.34], [-9.36, 8.15, 40.69], [-8.8, 6.73, 40.16], [-9.8, 0.95, 40.19], [-7.26, 6.76, 39.72], [-0.69, 4.18, 38.9], [-9.71, 6.23, 38.94], [-9.29, 3.78, 38.2], [-0.59, 5.23, 37.68], [-9.81, 5.22, 37.68], [-11.34, 5.23, 37.16], [-8.86, 5.64, 36.45], [-9.72, 1.91, 36.45], [-9.29, 8.12, 35.74], [-8.77, 6.68, 35.22], [-9.81, 0.87, 35.22], [-7.24, 6.68, 34.7], [-0.67, 4.2, 33.99], [-9.72, 6.25, 33.99], [-9.29, 3.78, 33.28], [-0.59, 5.23, 32.76], [-9.81, 5.22, 32.76], [-11.34, 5.23, 32.24], [-8.86, 5.64, 31.53], [-9.72, 1.91, 31.53], [-9.29, 8.12, 30.82], [-8.77, 6.68, 30.3], [-9.81, 0.87, 30.3], [-7.24, 6.67, 29.77], [-0.65, 4.22, 29.09], [-9.72, 6.27, 29.06], [-9.35, 3.8, 28.31], [-0.6, 5.18, 27.79], [-9.82, 5.26, 27.8], [-11.35, 5.25, 27.27], [-8.85, 5.71, 26.59], [-9.75, 1.91, 26.58], [-8.87, 8.23, 25.84], [-8.65, 6.7, 25.32], [-9.64, 0.86, 25.36], [-7.1, 6.56, 24.83], [-9.65, 6.42, 24.13]], "relaxed_positions_A": [[-4.55, 0.11, 6.64], [-1.6, 0.1, 6.62], [-3.07, 4.09, 7.54], [-3.07, 8.51, 7.8], [-3.05, 1.73, 8.43], [-3.07, 6.51, 7.66], [-1.42, 4.35, 8.72], [-4.32, 4.38, 9.14], [-1.59, 8.11, 9.28], [-4.53, 8.11, 9.29], [-6.14, 8.39, 10.52], [-12.25, 4.06, 10.49], [-0.0, 6.45, 10.75], [-12.27, 1.58, 10.0], [-4.74, 0.0, 11.91], [-1.4, 0.0, 11.91], [-4.47, 4.34, 12.17], [-1.67, 4.34, 12.17], [-3.07, 4.34, 13.57], [-3.07, 0.0, 13.57], [-3.07, 2.36, 13.57], [-3.07, 6.32, 13.57], [-1.67, 4.34, 14.98], [-4.47, 4.34, 14.98], [-1.4, 0.0, 15.24], [-4.74, 0.0, 15.24], [-6.14, 0.0, 16.64], [-6.14, 4.34, 16.64], [-6.14, 6.7, 16.64], [-6.14, 1.98, 16.64], [-4.74, 0.0, 18.05], [-1.4, 0.0, 18.05], [-4.47, 4.34, 18.31], [-1.67, 4.34, 18.31], [-3.1, 4.2, 19.72], [-3.1, 8.6, 19.71], [-3.17, 2.22, 19.46], [-3.26, 6.15, 19.89], [-1.93, 4.03, 21.21], [-4.76, 3.96, 21.0], [-0.92, 8.19, 20.89], [-4.73, 0.33, 21.3], [-6.35, 0.33, 22.53], [-6.35, 4.14, 22.29], [-5.74, 5.95, 22.56], [-6.78, 2.31, 21.58], [-4.69, 7.55, 24.35], [-0.84, 4.54, 24.13], [-10.69, 0.11, 6.64], [-7.74, 0.1, 6.62], [-9.21, 4.09, 7.54], [-9.21, 8.51, 7.8], [-9.19, 1.73, 8.43], [-9.21, 6.51, 7.66], [-7.56, 4.35, 8.72], [-10.46, 4.38, 9.14], [-7.73, 8.11, 9.28], [-10.67, 8.11, 9.29], [-12.28, 8.39, 10.52], [-6.11, 4.06, 10.49], [-6.14, 6.45, 10.75], [-6.13, 1.58, 10.0], [-10.88, 0.0, 11.91], [-7.54, 0.0, 11.91], [-10.61, 4.34, 12.17], [-7.81, 4.34, 12.17], [-9.21, 4.34, 13.57], [-9.21, 0.0, 13.57], [-9.21, 2.36, 13.57], [-9.21, 6.32, 13.57], [-7.81, 4.34, 14.98], [-10.61, 4.34, 14.98], [-7.54, 0.0, 15.24], [-10.88, 0.0, 15.24], [0.0, 0.0, 16.64], [0.0, 4.34, 16.64], [0.0, 6.7, 16.64], [0.0, 1.98, 16.64], [-10.88, 0.0, 18.05], [-7.54, 0.0, 18.05], [-10.61, 4.34, 18.31], [-7.81, 4.34, 18.31], [-9.18, 4.72, 19.64], [-9.15, 0.2, 19.69], [-9.28, 2.93, 20.33], [-9.13, 6.66, 19.19], [-7.44, 4.96, 20.74], [-10.22, 5.35, 21.2], [-7.44, 8.27, 20.92], [-10.3, 8.12, 21.61], [-12.07, 8.44, 22.45], [-10.51, 4.8, 23.3], [-11.99, 6.51, 22.86], [-11.7, 1.63, 22.17], [-8.83, 1.53, 24.15], [-8.14, 4.23, 23.13], [-4.89, 6.72, 43.75], [-1.09, 6.59, 43.22], [-0.65, 4.99, 42.8], [-1.66, 7.73, 42.32], [-3.13, 8.23, 42.31], [-0.68, 8.53, 41.37], [-1.4, 4.96, 41.31], [-1.16, 2.37, 40.66], [-0.6, 0.95, 40.14], [-1.6, 3.85, 40.16], [-11.34, 0.98, 39.7], [-4.78, 7.08, 38.88], [-1.52, 0.45, 38.91], [-1.1, 6.68, 38.18], [-4.67, 8.13, 37.66], [-1.61, 8.12, 37.66], [-3.14, 8.13, 37.13], [-0.67, 8.55, 36.43], [-1.53, 4.81, 36.43], [-1.1, 2.34, 35.72], [-0.58, 0.9, 35.2], [-1.61, 3.78, 35.2], [-11.33, 0.9, 34.67], [-4.76, 7.1, 33.97], [-1.53, 0.47, 33.96], [-1.1, 6.68, 33.25], [-4.67, 8.13, 32.73], [-1.61, 8.12, 32.73], [-3.14, 8.13, 32.21], [-0.67, 8.55, 31.5], [-1.53, 4.81, 31.5], [-1.1, 2.34, 30.79], [-0.58, 0.9, 30.27], [-1.61, 3.78, 30.27], [-11.33, 0.9, 29.76], [-4.71, 7.16, 29.11], [-1.5, 0.42, 29.04], [-1.17, 6.63, 28.16], [-4.68, 8.14, 27.83], [-1.62, 8.13, 27.75], [-3.16, 8.18, 27.27], [-0.68, 8.63, 26.55], [-1.51, 4.54, 26.6], [-0.77, 2.29, 25.42], [-0.42, 0.74, 25.17], [-1.57, 3.68, 25.24], [-11.1, 0.56, 24.79], [-1.12, 0.08, 23.88], [-8.99, 0.93, 43.75], [-5.18, 0.8, 43.22], [-4.74, 7.89, 42.8], [-5.75, 1.94, 42.32], [-7.22, 2.45, 42.31], [-4.78, 2.74, 41.37], [-5.49, 7.85, 41.31], [-5.26, 5.26, 40.66], [-4.7, 3.85, 40.14], [-5.7, 6.74, 40.16], [-3.16, 3.87, 39.7], [-8.87, 1.3, 38.88], [-5.61, 3.35, 38.91], [-5.19, 0.89, 38.18], [-8.76, 2.35, 37.66], [-5.71, 2.33, 37.66], [-7.24, 2.34, 37.13], [-4.76, 2.76, 36.43], [-5.62, 7.71, 36.43], [-5.19, 5.23, 35.72], [-4.67, 3.79, 35.2], [-5.71, 6.67, 35.2], [-3.14, 3.79, 34.67], [-8.85, 1.31, 33.97], [-5.62, 3.36, 33.96], [-5.19, 0.89, 33.25], [-8.76, 2.35, 32.73], [-5.71, 2.33, 32.73], [-7.24, 2.34, 32.21], [-4.76, 2.76, 31.5], [-5.62, 7.71, 31.5], [-5.19, 5.23, 30.79], [-4.67, 3.79, 30.27], [-5.71, 6.67, 30.27], [-3.14, 3.79, 29.76], [-8.87, 1.33, 29.04], [-5.58, 3.37, 29.0], [-5.22, 0.92, 28.22], [-8.8, 2.37, 27.81], [-5.73, 2.37, 27.74], [-7.28, 2.39, 27.29], [-4.89, 2.81, 26.44], [-5.64, 7.51, 26.7], [-4.86, 5.26, 25.53], [-4.63, 3.71, 25.11], [-5.58, 6.68, 25.33], [-3.07, 3.46, 24.75], [-5.53, 3.27, 23.86], [-0.8, 3.83, 43.75], [-9.27, 3.7, 43.22], [-8.83, 2.1, 42.8], [-9.84, 4.84, 42.32], [-11.31, 5.34, 42.31], [-8.87, 5.64, 41.37], [-9.58, 2.06, 41.31], [-9.35, 8.15, 40.66], [-8.79, 6.74, 40.14], [-9.79, 0.95, 40.16], [-7.25, 6.77, 39.7], [-0.68, 4.19, 38.88], [-9.7, 6.24, 38.91], [-9.29, 3.78, 38.18], [-0.58, 5.24, 37.66], [-9.8, 5.22, 37.66], [-11.33, 5.24, 37.13], [-8.85, 5.65, 36.43], [-9.71, 1.92, 36.43], [-9.29, 8.12, 35.72], [-8.76, 6.69, 35.2], [-9.8, 0.88, 35.2], [-7.24, 6.68, 34.67], [-0.67, 4.2, 33.97], [-9.71, 6.26, 33.96], [-9.29, 3.78, 33.25], [-0.58, 5.24, 32.73], [-9.8, 5.22, 32.73], [-11.33, 5.24, 32.21], [-8.85, 5.65, 31.5], [-9.71, 1.92, 31.5], [-9.29, 8.12, 30.79], [-8.76, 6.69, 30.27], [-9.8, 0.88, 30.27], [-7.23, 6.68, 29.75], [-0.65, 4.23, 29.07], [-9.72, 6.27, 29.04], [-9.33, 3.81, 28.3], [-0.6, 5.18, 27.76], [-9.81, 5.27, 27.78], [-11.34, 5.25, 27.25], [-8.84, 5.72, 26.57], [-9.74, 1.91, 26.57], [-8.84, 8.24, 25.83], [-8.63, 6.71, 25.3], [-9.62, 0.87, 25.35], [-7.09, 6.55, 24.82], [-9.64, 6.44, 24.1]], "largest_force_eV_per_A": 0.046}, "notes_on_the_results": {"warnings": ["SnF₃'s bare levels, and so the dipole, are those of its partly filled plane, and may be far from a real surface's. So may the line-up, where the crystals hardly bond.", "Alone, the slab of SiO₂ has states deep in its gap, as a face that isn't fully reconstructed does. Its bare levels, the dipole and the work may therefore be far from a real surface's, and so may the line-up where the crystals hardly bond.", "The joined cell has rearranged, moving an atom of F in SnF₃ by 3.3 Å, and another search could end elsewhere.", "The crystals have begun to react or mix, and the values include that. These atoms have lost at least half of their shortest bonds to their own crystal, and are bonded to the other: 1 F of SnF₃ (from Sn to Si).", "Alone, the slab of SnF₃ has rearranged, moving an atom of F by 3.7 Å. Its bare levels are that slab's, and the work is measured against it.", "Alone, the slab of SiO₂ has rearranged, moving an atom of O by 2.0 Å. Its bare levels are that slab's, and the work is measured against it.", "The joined cell is the search's own, and wasn't started again from the lower bare film, so it may not be the lowest. A lower one would have a higher work, and could have another line-up and dipole.", "The comparison with measurements had each search's own bare slabs and joined cell, so it doesn't test a work that is found this way."]}, "run_times": ["structure search with the learned potential PET-MAD and D3 (240 atoms): 1,329 s on 16 vCPUs (AMD EPYC).", "r²SCAN+rVV10 potentials and edges of a bulk crystal in our DFT code, 2 runs (6 to 8 atoms): 5 to 6 s each on 16 vCPUs (AMD EPYC).", "HSE06 band edges of a bulk crystal in our DFT code, 2 runs (6 to 8 atoms): 7 to 8 s each on 16 vCPUs (AMD EPYC).", "r²SCAN+rVV10 relaxation of a slab in our DFT code, 3 runs (96 to 240 atoms): 115 to 557 s each on 16 vCPUs (AMD EPYC).", "r²SCAN+rVV10 single point of a slab in our DFT code, 3 runs (96 to 240 atoms): 57 to 259 s each on 16 vCPUs (AMD EPYC).", "r²SCAN+rVV10 relaxation of the film that starts from the table's slab in our DFT code (144 atoms): 337 s on 16 vCPUs (Intel Xeon).", "r²SCAN+rVV10 single point of the film that starts from the table's slab in our DFT code (144 atoms): 85 s on 16 vCPUs (Intel Xeon).", "HSE06 band edges of SnF₃, at listed points and over the zone, in our DFT code (8 atoms): 15 s on 16 vCPUs (AMD EPYC).", "HSE06 band edges of SiO₂, at listed points and over the zone, in our DFT code (6 atoms): 9 s on 16 vCPUs (AMD EPYC)."]}